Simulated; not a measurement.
{"formula": "Tl2RaBr8", "space_group": "C2/m", "property": "Bader charges", "method": {"name": "r²SCAN+rVV10, with Bader's analysis of the density", "program": "our DFT code", "known_error": "In our tests on over 100 crystals, our DFT code's and VASP's mean charges of an element differed by 0.01 e in the median, and by about 0.3 e at most, in perchlorates, where our DFT code's match a calculation with all the electrons."}, "notes": ["Sites are numbered by element in the order of the structure's list, and are given only where an element's atoms differ by 0.05 e or more.", "A Bader charge is not an oxidation state: in a salt it's usually smaller, and in an alloy it also counts how the atoms share the space.", "Our own script averages the atoms' charges, and gives any maximum of the density on a bond between two like atoms of a non-metal or metalloid to those atoms.", "The values leave out spin–orbit coupling.", "The remaining notes are on the crystal's structure and ground state.", "Nearly all the compounds of Ra from which the hull is built are copies of like elements' compounds, so a missing competing phase is likelier than usual.", "The gap of a halide in r²SCAN+rVV10 is typically 25 to 35% too narrow, by our tests."], "values": {"mean_charges_e": {"Tl": 1.1, "Ra": 1.64, "Br": -0.48}, "charges_of_unlike_sites_e": {"Br1": -0.55, "Br2": -0.42, "Br3": -0.48}, "mean_basin_volumes_Å3": {"Tl": 23.5, "Ra": 33.2, "Br": 39.4}}, "structure": {"cell": {"a": 14.73, "b": 7.416, "c": 7.94, "beta": 108.41}, "sites": [["Tl", "4i", 0.2195, 0, 0.7064], ["Ra", "2a", 0, 0, 0], ["Br", "4i", 0.1886, 0, 0.3604], ["Br", "4i", 0.4032, 0, 0.8074], ["Br", "8j", 0.1242, 0.2597, 0.7928]], "relaxed_in": "r²SCAN+rVV10", "starting_structure": "a guess, made by putting other elements into another crystal's structure, with its cell estimated from like compounds, by learned potentials and a fit to DFT's volumes"}, "ground_state": {"method": "r²SCAN+rVV10", "program": "our DFT code", "energy_above_hull_meV_per_atom": 57, "magnetic_order": "none"}, "notes_on_the_results": {"notes": ["The basins leave out 4% of the cell, where the density is under 0.001 electrons per bohr³."]}, "run_times": {"this_property": ["Our DFT code, r²SCAN+rVV10 single point with Bader charges (11 atoms, 96 k-points): 26 s on 16 vCPUs (Intel Xeon)."]}}